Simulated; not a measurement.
{"series": "Wet etching by H₃O⁺ (hydrolysis), with 3 further water molecules: SiF–OSi(OH)₃, with F or OSi(OH)₃ on the centre", "what_changes": "the number of OSi(OH)₃ groups on the centre", "about": "These values are gathered from the members' own records, and the series may have further members that aren't given here. A pair of members is compared in the methods that have both. The methods disagree on it if two put it in opposite orders, each by more than any stated margin, and it's otherwise too close to tell if one is within that margin. Signs are counted likewise. A percentage is null where the mean size is within the margin. Agreement between methods doesn't show that they're right.", "quantities": [{"quantity": "the free-energy barrier at 25 °C, in kJ/mol, as the largest rise from the separate reactants, their complex or an intermediate", "methods_and_checks": ["Each cluster is a free molecule, whose name gives the bond that breaks after a dash, or as atoms 1 and 2 of its SMILES, and one step's rate isn't a film's etch rate. The functionals' values are def2-TZVPD single points by PySCF 2.15.1, in SMD water unless another continuum is named, on B3LYP-D4's structures, which a learned potential proposed, and with B3LYP-D4's vibrations. Any CCSD(T) is Psi4 1.11's DLPNO, with MP2's correction to the basis limit and ωB97M-V's solvation. The separate reactants are the cluster alone, and the etchant with its waters, each at 1 mol/L but for water, which is pure. Every method's barrier is along the path whose top is the lowest found by ωB97M-V, though it may start from a minimum beside that path, and every method's highest free energy is on that same path, which needn't be the lowest by the other methods. These calculations missed their check against measurements. ωB97M-V's barriers are 13 kJ/mol (17%) off on average for molecules in water, and order 49 of 53 clearly different pairs rightly, but its differences are about as far off as the measured ones are large. Against films' etch rates it's 27 kJ/mol (30%) off for Si, Ge and their compounds, and 44 (54%) too low for metals' oxides. It orders only 24 of 35 clear pairs of films rightly, and wrongly makes nitride faster than silica in dilute HF, and Ge slower than Si in H₂O₂.", "H₃O⁺ has to stay beside the bond, and one of its own few waters attacks, so its barrier is probably higher than in a bath. ", "Water's own path also runs in such a bath, so a barrier above water's doesn't mean that this etchant slows the step."], "members": [{"member": "SiF₃–OSi(OH)₃", "note": "Associative.", "PBE0-D3(BJ)": 68.4, "r²SCAN-D4": 63.3, "LC-ωPBE-D3(BJ)": 72.7, "CCSD(T)": 83.1, "ωB97M-V in C-PCM": 83.0}, {"member": "Si(OSi(OH)₃)F₂–OSi(OH)₃", "note": "Associative.", "PBE0-D3(BJ)": 78.7, "r²SCAN-D4": 71.3, "LC-ωPBE-D3(BJ)": 78.1, "ωB97M-V in C-PCM": 84.6}, {"member": "Si(OSi(OH)₃)₂F–OSi(OH)₃", "note": "Associative.", "PBE0-D3(BJ)": 91.6, "r²SCAN-D4": 85.7, "LC-ωPBE-D3(BJ)": 92.1, "ωB97M-V in C-PCM": 92.1}]}, {"quantity": "the path's highest free energy above the separate reactants at 25 °C, in kJ/mol", "methods_and_checks": ["Each cluster is a free molecule, whose name gives the bond that breaks after a dash, or as atoms 1 and 2 of its SMILES, and one step's rate isn't a film's etch rate. The functionals' values are def2-TZVPD single points by PySCF 2.15.1, in SMD water unless another continuum is named, on B3LYP-D4's structures, which a learned potential proposed, and with B3LYP-D4's vibrations. Any CCSD(T) is Psi4 1.11's DLPNO, with MP2's correction to the basis limit and ωB97M-V's solvation. The separate reactants are the cluster alone, and the etchant with its waters, each at 1 mol/L but for water, which is pure. Every method's barrier is along the path whose top is the lowest found by ωB97M-V, though it may start from a minimum beside that path, and every method's highest free energy is on that same path, which needn't be the lowest by the other methods. These calculations missed their check against measurements. ωB97M-V's barriers are 13 kJ/mol (17%) off on average for molecules in water, and order 49 of 53 clearly different pairs rightly, but its differences are about as far off as the measured ones are large. Against films' etch rates it's 27 kJ/mol (30%) off for Si, Ge and their compounds, and 44 (54%) too low for metals' oxides. It orders only 24 of 35 clear pairs of films rightly, and wrongly makes nitride faster than silica in dilute HF, and Ge slower than Si in H₂O₂.", "H₃O⁺ has to stay beside the bond, and one of its own few waters attacks, so its barrier is probably higher than in a bath. ", "Water's own path also runs in such a bath, so a barrier above water's doesn't mean that this etchant slows the step."], "members": [{"member": "SiF₃–OSi(OH)₃", "PBE0-D3(BJ)": 68.4, "r²SCAN-D4": 63.3, "LC-ωPBE-D3(BJ)": 72.7, "CCSD(T)": 83.1, "ωB97M-V in C-PCM": 83.0}, {"member": "Si(OSi(OH)₃)F₂–OSi(OH)₃", "PBE0-D3(BJ)": 78.7, "r²SCAN-D4": 71.3, "LC-ωPBE-D3(BJ)": 78.1, "ωB97M-V in C-PCM": 84.6}, {"member": "Si(OSi(OH)₃)₂F–OSi(OH)₃", "PBE0-D3(BJ)": 91.6, "r²SCAN-D4": 85.7, "LC-ωPBE-D3(BJ)": 92.1, "ωB97M-V in C-PCM": 92.1}]}]}